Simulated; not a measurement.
{"series": "Adsorption of trimethylsilyl compounds, Me3SiX, on α-cristobalite SiO₂(101) with 4.9 Si–CH₃ per nm²", "what_changes": "the group X", "about": "These values are gathered from the members' own records, and the series may have further members that aren't given here. A pair of members is compared in the methods that have both. The methods disagree on it if two put it in opposite orders, each by more than any stated margin, and it's otherwise too close to tell if one is within that margin. Signs are counted likewise. A percentage is null where the mean size is within the margin. Agreement between methods doesn't show that they're right.", "quantities": [{"quantity": "adsorption energy, in eV", "methods_and_checks": ["Plane-wave PAW DFT, with one adsorbate in a periodic slab's cell. A learned potential proposed the poses, r²SCAN+rVV10 relaxed the best, and the other functionals took its lowest structure, which they relaxed again on metals and left as it was elsewhere, so another form may be lower in them. Each value is for the lowest structure found in which the adsorbate stays whole, counted from the clean slab and the free adsorbate, and is negative for binding. A member that reacted in every start, or in effect in its lowest structure, is missing. Reactions weren't searched for and no barrier was calculated, so a member with no remark on a lower product may be only metastable too. Members can also differ in their cell, as each one's coverage shows, and unlike surfaces in their slab's thickness and in how fully they're ended."], "members": [{"member": "SiHMe3", "note": "0.6 per nm²; no bond to the surface; its class is unchecked against measurements", "r²SCAN+rVV10": -0.29, "rev-vdW-DF2": -0.28, "RPBE-D3": -0.36, "HSE06-D3": -0.37, "ωB97M-V": -0.35}, {"member": "SiMe4", "note": "0.6 per nm²; no bond to the surface; its class is unchecked against measurements", "r²SCAN+rVV10": -0.3, "rev-vdW-DF2": -0.28, "RPBE-D3": -0.36, "HSE06-D3": -0.37, "ωB97M-V": -0.35}, {"member": "SiMe3Cl", "note": "0.6 per nm²; no bond to the surface; its class is unchecked against measurements", "r²SCAN+rVV10": -0.32, "rev-vdW-DF2": -0.31, "RPBE-D3": -0.39, "HSE06-D3": -0.4, "ωB97M-V": -0.36}, {"member": "SiMe3(NMe2)", "note": "0.6 per nm²; no bond to the surface; its class is unchecked against measurements", "r²SCAN+rVV10": -0.44, "rev-vdW-DF2": -0.41, "RPBE-D3": -0.48, "HSE06-D3": -0.5, "ωB97M-V": -0.49}, {"member": "SiMe3(NHSiMe3)", "note": "0.6 per nm²; no bond to the surface; its class is unchecked against measurements", "r²SCAN+rVV10": -0.47, "rev-vdW-DF2": -0.44, "RPBE-D3": -0.58, "HSE06-D3": -0.59, "ωB97M-V": -0.56}], "agreement": {"margin": 0.05, "all methods": {"on_each_member's_sign": {"agree": 5, "disagree": 0}, "on_each_pair's_order": {"agree": 6, "disagree": 0, "too_close_to_tell": 4}}, "rev-vdW-DF2 against r²SCAN+rVV10": {"on_each_member's_sign": {"agree": 5, "disagree": 0}, "on_each_pair's_order": {"agree": 6, "disagree": 0, "too_close_to_tell": 4}, "mean_difference": 0.02, "mean_absolute_difference_as_percent_of_the_mean_size": 5.5, "mean_absolute_difference_in_changes_between_members_as_percent_of_their_mean_size": 12.0}, "RPBE-D3 against r²SCAN+rVV10": {"on_each_member's_sign": {"agree": 5, "disagree": 0}, "on_each_pair's_order": {"agree": 6, "disagree": 0, "too_close_to_tell": 4}, "mean_difference": -0.07, "mean_absolute_difference_as_percent_of_the_mean_size": 19.2, "mean_absolute_difference_in_changes_between_members_as_percent_of_their_mean_size": 30.0}, "HSE06-D3 against r²SCAN+rVV10": {"on_each_member's_sign": {"agree": 5, "disagree": 0}, "on_each_pair's_order": {"agree": 6, "disagree": 0, "too_close_to_tell": 4}, "mean_difference": -0.082, "mean_absolute_difference_as_percent_of_the_mean_size": 22.5, "mean_absolute_difference_in_changes_between_members_as_percent_of_their_mean_size": 26.0}, "ωB97M-V against r²SCAN+rVV10": {"on_each_member's_sign": {"agree": 5, "disagree": 0}, "on_each_pair's_order": {"agree": 6, "disagree": 0, "too_close_to_tell": 4}, "mean_difference": -0.058, "mean_absolute_difference_as_percent_of_the_mean_size": 15.9, "mean_absolute_difference_in_changes_between_members_as_percent_of_their_mean_size": 22.0}}}]}